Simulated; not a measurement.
{"subject": "Diffusion of Zn in place of Ni, with one Ni vacancy, along the Σ3 (112)[1-10] symmetric tilt boundary of NiAl (CsCl type)", "series": ["Vacancies, alone or with a guest, diffusing along the Σ3 (112)[1-10] symmetric tilt boundary of NiAl (CsCl type), in which the moving element changes", "Diffusion of Zn in place of Ni, with one Ni vacancy, along grain boundaries of NiAl (CsCl type), in which the boundary changes"], "method": "Plane-wave PAW r²SCAN, at a cutoff of 480 eV, with no spin–orbit coupling, zero-point energy, tunnelling or entropy. The periodic cell has 176 sites and one defect, 9.5 Å from its images. Its size is fixed, as are the atoms at its second boundary, 13.0 Å away. The perfect crystal's cell has 128 sites, and meshes that are about as dense. A learned potential proposed the defect's forms and the hops between them, some of several atoms at once, within about 4.5 Å of the boundary. An optimiser of ours then relaxed on r²SCAN's forces the forms that might be lowest, and the forms and saddles of the lowest routes, aiming at 0.03 eV/Å, on 5 k-points and with a Gaussian smearing of 0.25 eV. Those runs had no spin. It passed by those of the host's hops that the potential, corrected by the case's DFT results, put about 0.3 eV or more under their route's top. Hops in which atoms pass from site to site in a ring round the cell, or that take an antisite about half its width from the rest of the defect, were left out. Each relaxed hop was traced from end to end, in steps that move no atom by more than about 1 Å, so a short one may have no points but its ends and its top. No frequencies were calculated. Each energy is a single point on 29 k-points, with a search for lower electronic states, extrapolated from a smearing of 0.15 eV. There the program solves a few k-points and interpolates to the rest, and the search's trials take a coarser mesh. The other methods are such single points on r²SCAN's deciding structures, on 29 k-points, scaled to their own volume of NiAl: PBEsol (360 eV, lengths × 0.9993) and RPBE (360 eV, lengths × 1.0186). Lengths, charges and moments are r²SCAN's. A route is a chain of hops that carries Zn on without end, at least partly along the named direction, and its migration barrier is its highest point over that defect's lowest form. A guest and its vacancy or extra atom travel together, within about half the cell's width, so routes on which they part are left out. Of the host's atoms only Ni was sent from site to site, so forms and routes with antisites weren't sought, though any that turned up count. They could raise or lower the barrier. Each migration barrier counts from the lowest state in its own cell, so where the boundary binds the mover it can have a higher one than the crystal and still carry more.", "known_errors": "In random cases without a gap, a second search, twice as hard and on another potential, changed the easiest direction's value by 0.03 eV on average (2% of the mean value), and by over 0.1 eV in 4 of 32, and the other direction's by 0.02 eV on average (1% of the mean value), and by over 0.1 eV in 3 of 32. In tests, mostly of metals' grain boundaries, a new search in a cell of about twice the area changed the easiest direction's value by 0.15 eV on average (8% of the mean value), and by over 0.1 eV in 7 of 12, and the other direction's by 0.13 eV on average (6% of the mean value), and by over 0.1 eV in 3 of 11. One ordered boundary or interface at 0 K isn't a real one, which is more disordered and has many routes. ", "lab_check": "Too few measurements could be compared to pass or fail our migration barriers in conducting compounds. The mean error of r²SCAN was 1.56 eV for 3 loosely measured activation energies of guests in films of TiN (205% of their size, with all of ours too high). Such measurements disagree widely, and a film may have open gaps between its grains.", "clean_boundary": {"method": "r²SCAN", "crystal": "CsCl type", "sigma": 3, "disorientation_deg": 60.0, "energy_J_m2": 0.427, "excess_volume_A": 0.12, "roomiest_hole_radius_A": 1.81, "roomiest_hole_radius_in_the_bulk_A": 1.6, "repeat_in_coincidence_cells": 1, "found_by": "A search of 1,011 trials on interatomic potentials, ranked by the learned PET-MAD, varied the grains' slide, the boundary's number of atoms and its repeat, at the crystal's composition. r²SCAN relaxed the lowest candidates, and this is the lowest of those that ended soundly, or the simplest that ties with it."}, "doubts": ["Some of these results are doubtful; see the notes after them."], "in_the_perfect_crystal": [{"defect": "Zn in place of Ni, with one Ni vacancy", "searched": {"PET-MAD": {"starts": 20, "forms": 4, "paths": 13}, "r²SCAN": {"forms": 4, "paths": 2}}, "forms": [{"form": "A", "Zn": {"neighbours_A": {"Al": [2.54, 2.54, 2.54, 2.57, 2.57, 2.57, 2.59, 2.6], "Ni": [2.82, 2.82, 2.82, 2.88, 2.89, 2.89]}, "next_atom_beyond_those_A": 4.01, "Voronoi_volume_A3": 12.6, "from_the_nearest_Ni_site_A": 0.05, "Bader_charge_e": -1.04}, "emptiest_Ni_site_before_it_was_emptied": {"neighbours_A": {"Al": [2.48, 2.48, 2.48, 2.48, 2.48, 2.48, 2.48, 2.48], "Ni": [2.86, 2.86, 2.86, 2.86, 2.86, 2.86]}, "next_atom_beyond_those_A": 4.05, "Voronoi_volume_A3": 11.7}, "nearest_atom_to_that_site_now_A": 2.31, "Zn_to_that_A": 4.91, "over_the_lowest_form_eV": {"r²SCAN": 0.0}}, {"form": "B", "Zn": {"neighbours_A": {"Al": [2.55, 2.55, 2.56, 2.56, 2.56, 2.56, 2.57, 2.57], "Ni": [2.83, 2.84, 2.84, 2.84, 2.88, 2.88]}, "next_atom_beyond_those_A": 4.02, "Voronoi_volume_A3": 12.6, "from_the_nearest_Ni_site_A": 0.02, "Bader_charge_e": -0.98}, "emptiest_Ni_site_before_it_was_emptied": {"neighbours_A": {"Al": [2.48, 2.48, 2.48, 2.48, 2.48, 2.48, 2.48, 2.48], "Ni": [2.86, 2.86, 2.86, 2.86, 2.86, 2.86]}, "next_atom_beyond_those_A": 4.05, "Voronoi_volume_A3": 11.7}, "nearest_atom_to_that_site_now_A": 2.38, "Zn_to_that_A": 4.03, "over_the_lowest_form_eV": {"r²SCAN": 0.01}}, {"form": "C", "Zn": {"neighbours_A": {"Al": [2.56, 2.56, 2.56, 2.56, 2.56, 2.56, 2.56, 2.56], "Ni": [2.81, 2.82, 2.86, 2.86, 2.86, 2.86]}, "next_atom_beyond_those_A": 4.05, "Voronoi_volume_A3": 12.5, "from_the_nearest_Ni_site_A": 0.0, "Bader_charge_e": -1.05}, "emptiest_Ni_site_before_it_was_emptied": {"neighbours_A": {"Al": [2.48, 2.48, 2.48, 2.48, 2.48, 2.48, 2.48, 2.48], "Ni": [2.86, 2.86, 2.86, 2.86, 2.86, 2.86]}, "next_atom_beyond_those_A": 4.05, "Voronoi_volume_A3": 11.7}, "nearest_atom_to_that_site_now_A": 2.42, "Zn_to_that_A": 5.73, "over_the_lowest_form_eV": {"r²SCAN": 0.08}}, {"form": "D", "Zn": {"neighbours_A": {"Al": [2.55, 2.55, 2.55, 2.55, 2.56, 2.56, 2.57, 2.57], "Ni": [2.8, 2.83, 2.83, 2.83, 2.83]}, "next_atom_beyond_those_A": 4.03, "Voronoi_volume_A3": 12.7, "from_the_nearest_Ni_site_A": 0.04, "Bader_charge_e": -1.28}, "emptiest_Ni_site_before_it_was_emptied": {"neighbours_A": {"Al": [2.48, 2.48, 2.48, 2.48, 2.48, 2.48, 2.48, 2.48], "Ni": [2.86, 2.86, 2.86, 2.86, 2.86, 2.86]}, "next_atom_beyond_those_A": 4.05, "Voronoi_volume_A3": 11.7}, "nearest_atom_to_that_site_now_A": 2.43, "Zn_to_that_A": 2.9, "over_the_lowest_form_eV": {"r²SCAN": 0.14}}], "main_hops": [{"hop": 1, "between_forms": ["D", "D"], "atoms_that_move_A": [["Zn", 2.94]], "Zn_at_the_top": {"neighbours_A": {"Al": [2.32, 2.33, 2.35, 2.36]}, "next_atom_beyond_those_A": 3.13, "Voronoi_volume_A3": 16.2}, "top_over_its_two_ends_eV": {"r²SCAN": [2.11, 2.11]}, "top_over_the_lowest_form_eV": {"r²SCAN": 2.25}}, {"hop": 2, "between_forms": ["B", "D"], "atoms_that_move_A": [["Ni", 2.95]], "Ni_at_the_top": {"neighbours_A": {"Al": [2.19, 2.22, 2.3, 2.34]}, "next_atom_beyond_those_A": 2.9, "Voronoi_volume_A3": 15.2}, "top_over_its_two_ends_eV": {"r²SCAN": [2.82, 2.69]}, "top_over_the_lowest_form_eV": {"r²SCAN": 2.83}}], "lowest_route_in_any_direction": {"hops_in_a_repeat": 5, "repeat_A": 2.86, "highest_hop": 2, "migration_barrier_eV": {"r²SCAN": 2.83, "PBEsol": 2.68, "RPBE": 2.41}}}], "at_the_boundary": [{"defect": "Zn in place of Ni, with one Ni vacancy", "searched": {"PET-MAD": {"starts": 76, "forms": 81, "paths": 637}, "r²SCAN": {"forms": 24, "paths": 16, "further_tops_looked_at": 2}}, "forms": [{"form": "A", "Zn": {"height_A": 0.05, "neighbours_A": {"Al": [2.48, 2.48, 2.61, 2.63, 2.94, 2.98, 3.08, 3.08, 3.15, 3.15], "Ni": [2.48, 2.48]}, "next_atom_beyond_those_A": 3.65, "Voronoi_volume_A3": 15.4, "from_the_nearest_Ni_site_A": 1.24}, "emptiest_Ni_site_before_it_was_emptied": {"height_A": 1.26, "neighbours_A": {"Al": [2.45, 2.45, 2.45, 2.46, 2.51, 2.54, 2.54], "Ni": [2.52, 2.82, 2.85, 2.85, 2.88, 2.88]}, "next_atom_beyond_those_A": 3.54, "Voronoi_volume_A3": 12.0}, "nearest_atom_to_that_site_now_A": 1.33, "Zn_to_that_A": 1.33, "over_the_lowest_form_eV": {"r²SCAN": 0.0}}, {"form": "B", "Zn": {"height_A": 1.11, "neighbours_A": {"Ni": [2.4, 2.72, 2.73, 2.87, 2.96, 3.0], "Al": [2.53, 2.56, 2.57, 2.6, 2.61, 2.65, 2.67]}, "next_atom_beyond_those_A": 3.3, "Voronoi_volume_A3": 12.8, "from_the_nearest_Ni_site_A": 0.2}, "emptiest_Ni_site_before_it_was_emptied": {"height_A": 2.35, "neighbours_A": {"Al": [2.43, 2.43, 2.47, 2.49, 2.49, 2.5, 2.5, 2.52], "Ni": [2.85, 2.85, 2.89, 2.89, 2.9, 2.9]}, "next_atom_beyond_those_A": 4.01, "Voronoi_volume_A3": 11.8}, "nearest_atom_to_that_site_now_A": 2.21, "Zn_to_that_A": 3.94, "over_the_lowest_form_eV": {"r²SCAN": 0.06}}, {"form": "C", "Zn": {"height_A": 1.14, "neighbours_A": {"Ni": [2.4, 2.81, 2.84, 2.87, 2.88, 2.89], "Al": [2.53, 2.56, 2.57, 2.59, 2.6, 2.61, 2.62]}, "next_atom_beyond_those_A": 3.48, "Voronoi_volume_A3": 12.8, "from_the_nearest_Ni_site_A": 0.12}, "emptiest_Ni_site_before_it_was_emptied": {"height_A": 2.35, "neighbours_A": {"Al": [2.43, 2.43, 2.47, 2.49, 2.49, 2.5, 2.5, 2.52], "Ni": [2.85, 2.85, 2.89, 2.89, 2.9, 2.9]}, "next_atom_beyond_those_A": 4.01, "Voronoi_volume_A3": 11.8}, "nearest_atom_to_that_site_now_A": 2.32, "Zn_to_that_A": 4.37, "over_the_lowest_form_eV": {"r²SCAN": 0.08}}, {"form": "D", "Zn": {"height_A": 1.12, "neighbours_A": {"Ni": [2.41, 2.79, 2.81, 2.89, 2.9, 2.91], "Al": [2.53, 2.57, 2.57, 2.58, 2.58, 2.61, 2.63]}, "next_atom_beyond_those_A": 3.47, "Voronoi_volume_A3": 12.8, "from_the_nearest_Ni_site_A": 0.14}, "emptiest_Ni_site_before_it_was_emptied": {"height_A": 2.35, "neighbours_A": {"Al": [2.43, 2.43, 2.47, 2.49, 2.49, 2.5, 2.5, 2.52], "Ni": [2.85, 2.85, 2.89, 2.89, 2.9, 2.9]}, "next_atom_beyond_those_A": 4.01, "Voronoi_volume_A3": 11.8}, "nearest_atom_to_that_site_now_A": 2.3, "Zn_to_that_A": 5.18, "over_the_lowest_form_eV": {"r²SCAN": 0.11}}, {"form": "E", "Zn": {"height_A": 1.13, "neighbours_A": {"Ni": [2.43, 2.75, 2.86, 2.87, 2.89], "Al": [2.54, 2.57, 2.58, 2.59, 2.59, 2.61, 2.64]}, "next_atom_beyond_those_A": 3.43, "Voronoi_volume_A3": 13.3, "from_the_nearest_Ni_site_A": 0.14}, "emptiest_Ni_site_before_it_was_emptied": {"height_A": 0.0, "neighbours_A": {"Al": [2.48, 2.48, 2.52, 2.52, 2.55, 2.55, 2.55, 2.55], "Ni": [2.88, 2.88, 2.88, 2.88, 2.89, 2.89]}, "next_atom_beyond_those_A": 4.04, "Voronoi_volume_A3": 12.3}, "nearest_atom_to_that_site_now_A": 2.44, "Zn_to_that_A": 2.82, "over_the_lowest_form_eV": {"r²SCAN": 0.67}}], "main_hops": [{"hop": 1, "between_forms": ["one that isn't listed", "E"], "atoms_that_move_A": [["Ni", 2.93]], "Ni_at_the_top": {"height_A": 0.49, "neighbours_A": {"Al": [2.25, 2.33, 2.33, 2.43], "Ni": [2.36]}, "next_atom_beyond_those_A": 3.01, "Voronoi_volume_A3": 15.2}, "top_over_the_lowest_form_eV": {"r²SCAN": 2.37}}, {"hop": 2, "between_forms": ["A", "E"], "atoms_that_move_A": [["Ni", 2.95], ["Zn", 1.19]], "Zn_at_the_top": {"height_A": 1.22, "neighbours_A": {"Ni": [2.31, 2.64, 2.82, 2.92, 2.94], "Al": [2.53, 2.54, 2.55, 2.55, 2.59, 2.61, 2.67]}, "next_atom_beyond_those_A": 3.28, "Voronoi_volume_A3": 12.7}, "top_over_its_two_ends_eV": {"r²SCAN": [2.41, 1.75]}, "top_over_the_lowest_form_eV": {"r²SCAN": 2.41}}, {"hop": 3, "between_forms": ["one that isn't listed", "D"], "atoms_that_move_A": [["Ni", 2.97]], "Ni_at_the_top": {"height_A": 1.51, "neighbours_A": {"Al": [2.2, 2.26, 2.35, 2.48]}, "next_atom_beyond_those_A": 2.74, "Voronoi_volume_A3": 14.8}, "top_over_the_lowest_form_eV": {"r²SCAN": 2.71}}, {"hop": 4, "between_forms": ["E", "D"], "atoms_that_move_A": [["Ni", 2.94]], "Ni_at_the_top": {"height_A": 0.93, "neighbours_A": {"Al": [2.32, 2.33, 2.34, 2.66, 2.84, 2.86, 2.89], "Ni": [2.54, 2.58]}, "next_atom_beyond_those_A": 3.23, "Voronoi_volume_A3": 14.6}, "top_over_its_two_ends_eV": {"r²SCAN": [2.12, 2.67]}, "top_over_the_lowest_form_eV": {"r²SCAN": 2.78}}], "lowest_route_along_[1-10]": {"hops_in_a_repeat": 7, "repeat_A": {"[1-10]": 4.05, "[11-1]": 0.0}, "highest_hop": 2, "migration_barrier_eV": {"r²SCAN": 2.41, "PBEsol": 2.34, "RPBE": 2.13}}, "lowest_route_along_[11-1]": {"hops_in_a_repeat": 19, "repeat_A": {"[1-10]": 0.0, "[11-1]": 4.96}, "highest_hop": 4, "migration_barrier_eV": {"r²SCAN": 2.78, "PBEsol": 2.62, "RPBE": 2.43}}}], "result": {"in the perfect crystal": {"migration_barrier_eV": {"r²SCAN": 2.83, "PBEsol": 2.68, "RPBE": 2.41}}, "along [1-10]": {"migration_barrier_eV": {"r²SCAN": 2.41, "PBEsol": 2.34, "RPBE": 2.13}}, "along [11-1]": {"migration_barrier_eV": {"r²SCAN": 2.78, "PBEsol": 2.62, "RPBE": 2.43}}, "segregation_energy_eV_negative_if_bound": {"r²SCAN": -0.43, "PBEsol": -0.47, "RPBE": -0.47}, "easiest_top_over_the_lowest_state_in_the_perfect_crystal_eV": {"r²SCAN": 1.98, "PBEsol": 1.87, "RPBE": 1.67}, "easiest_direction_less_the_perfect_crystal_eV": {"r²SCAN": -0.42, "PBEsol": -0.34, "RPBE": -0.28}, "agreement": "The methods agree on the sign. In r²SCAN, PBEsol and RPBE the migration barrier is lower along the boundary. They span 0.14 eV, or 33% of the largest.", "with_the_segregation_energy_counted": {"about": "That difference plus the segregation energy is the change in the activation energy of the flux that this defect carries, while it's dilute and in equilibrium with the perfect crystal. A strongly bound one soon fills its sites, and then gains less. Another defect may carry more.", "easiest_direction_less_the_perfect_crystal_eV": {"r²SCAN": -0.85, "PBEsol": -0.81, "RPBE": -0.75}, "agreement": "The methods agree on the sign. In r²SCAN, PBEsol and RPBE that flux has a lower activation energy along the boundary. They span 0.10 eV, or 12% of the largest."}, "log10_rates": {"about": "The common logarithm of (kT/h) exp(−E/kT), per second, with that migration barrier as E. The prefactor is assumed, and entropies and correlation are left out, so it may be off by a few powers of ten. It's for a defect that is already there.", "at_100_C": {"easiest direction": {"r²SCAN": -19.7, "PBEsol": -18.7, "RPBE": -15.9, "spread": 3.8}, "perfect crystal": {"r²SCAN": -25.3, "PBEsol": -23.3, "RPBE": -19.7, "spread": 5.6}}, "at_400_C": {"easiest direction": {"r²SCAN": -4.9, "PBEsol": -4.4, "RPBE": -2.8, "spread": 2.1}, "perfect crystal": {"r²SCAN": -8.0, "PBEsol": -6.9, "RPBE": -4.9, "spread": 3.1}}}}, "structures": {"of": "Zn in place of Ni, with one Ni vacancy, at the boundary, relaxed in r²SCAN", "cell_A": [[8.0999, 4.9602, 0.0], [-8.0999, 4.9602, 0.0], [0.0, 0.0, 25.9508]], "boundary_at_z_A": 12.98, "symbols": "Al Al Al Al Al Al Al Al Al Al Al Al Ni Ni Ni Ni Ni Ni Ni Ni Ni Ni Ni Ni Al Al Al Al Al Al Al Al Al Al Al Al Al Al Al Al Al Al Al Al Al Al Al Al Al Al Al Al Al Al Al Al Al Al Al Al Al Al Al Al Al Al Al Al Al Al Al Al Al Al Al Al Al Al Al Al Al Al Al Al Al Al Al Al Al Al Al Al Al Al Al Al Al Al Al Al Ni Ni Ni Ni Ni Ni Ni Ni Ni Ni Ni Ni Ni Ni Ni Ni Ni Ni Ni Ni Ni Ni Ni Ni Ni Ni Ni Ni Ni Ni Ni Ni Ni Ni Ni Ni Ni Ni Ni Ni Ni Ni Ni Ni Ni Ni Ni Ni Ni Ni Ni Ni Ni Ni Ni Ni Ni Ni Ni Ni Ni Ni Ni Ni Ni Ni Ni Ni Ni Ni Ni Ni Ni Ni Zn", "lowest_form_A": [[-1.01, 5.8, 0.0], [-3.04, 7.44, 1.31], [-3.04, 7.44, 24.64], [3.04, 0.83, 0.0], [1.01, 2.48, 1.31], [1.01, 2.48, 24.64], [3.04, 5.8, 0.0], [1.01, 7.44, 1.31], [1.01, 7.44, 24.64], [7.09, 5.8, 0.0], [5.06, 7.44, 1.31], [5.06, 7.44, 24.64], [-1.01, 8.28, 0.0], [-3.04, 9.89, 1.26], [-3.04, 9.89, 24.69], [3.04, 3.32, 0.0], [1.01, 4.93, 1.26], [1.01, 4.93, 24.69], [3.04, 8.28, 0.0], [1.01, 9.89, 1.26], [1.01, 9.89, 24.69], [7.09, 8.28, 0.0], [5.06, 9.89, 1.26], [5.06, 9.89, 24.69], [-1.01, 9.1, 2.39], [-3.04, 5.78, 3.56], [-1.01, 7.44, 4.73], [-3.04, 9.1, 5.91], [-1.01, 5.77, 7.07], [-3.04, 7.43, 8.25], [-1.01, 9.11, 9.41], [-2.99, 5.75, 10.63], [-1.01, 7.48, 11.66], [-3.04, 9.09, 12.98], [-1.01, 7.5, 14.29], [-2.99, 5.75, 15.32], [-1.01, 9.12, 16.54], [-3.04, 7.44, 17.7], [-1.01, 5.78, 18.88], [-3.04, 9.1, 20.04], [-1.01, 7.44, 21.22], [-3.04, 5.79, 22.39], [-1.01, 9.1, 23.56], [3.04, 4.13, 2.38], [1.01, 0.82, 3.56], [3.04, 2.48, 4.72], [1.01, 4.14, 5.92], [3.04, 0.81, 7.06], [1.01, 2.47, 8.23], [3.05, 4.12, 9.4], [1.01, 0.81, 10.59], [3.05, 2.46, 11.66], [1.18, 4.06, 12.97], [3.05, 2.46, 14.29], [1.01, 0.81, 15.36], [3.05, 4.12, 16.55], [1.01, 2.47, 17.72], [3.04, 0.81, 18.89], [1.01, 4.14, 20.03], [3.04, 2.48, 21.23], [1.01, 0.83, 22.39], [3.04, 4.14, 23.57], [3.04, 9.1, 2.38], [1.01, 5.78, 3.56], [3.04, 7.44, 4.72], [1.01, 9.1, 5.91], [3.03, 5.77, 7.06], [1.01, 7.43, 8.25], [3.02, 9.08, 9.4], [0.96, 5.75, 10.63], [3.02, 7.42, 11.66], [1.02, 9.09, 12.98], [3.02, 7.42, 14.29], [0.96, 5.76, 15.32], [3.02, 9.09, 16.55], [1.01, 7.44, 17.7], [3.03, 5.77, 18.89], [1.01, 9.1, 20.04], [3.04, 7.44, 21.23], [1.01, 5.79, 22.39], [3.04, 9.1, 23.57], [7.09, 9.1, 2.38], [5.06, 5.78, 3.56], [7.09, 7.44, 4.73], [5.06, 9.1, 5.92], [7.09, 5.78, 7.07], [5.06, 7.43, 8.23], [7.09, 9.11, 9.44], [5.07, 5.77, 10.59], [7.08, 7.52, 11.68], [4.9, 9.02, 12.97], [7.08, 7.52, 14.27], [5.07, 5.77, 15.36], [7.09, 9.11, 16.51], [5.06, 7.43, 17.72], [7.09, 5.79, 18.88], [5.06, 9.1, 20.03], [7.09, 7.44, 21.22], [5.06, 5.78, 22.39], [7.09, 9.1, 23.57], [-1.01, 6.61, 2.35], [-3.04, 8.28, 3.58], [-1.01, 4.97, 4.74], [-3.04, 6.62, 5.88], [-1.01, 8.25, 7.1], [-3.03, 9.91, 8.23], [-1.01, 6.62, 9.38], [-3.03, 8.25, 10.62], [-3.08, 6.6, 12.97], [-3.03, 8.25, 15.33], [-1.01, 6.63, 16.57], [-3.04, 9.91, 17.72], [-1.01, 8.26, 18.86], [-3.04, 6.63, 20.07], [-1.01, 4.97, 21.21], [-3.04, 8.28, 22.37], [-1.01, 6.61, 23.6], [3.04, 1.64, 2.35], [1.01, 3.32, 3.58], [3.04, 0.0, 4.74], [1.01, 1.66, 5.88], [3.04, 3.28, 7.08], [1.01, 4.95, 8.28], [3.04, 1.62, 9.4], [1.05, 3.27, 10.58], [3.03, 0.03, 11.69], [0.99, 1.64, 12.97], [3.03, 0.03, 14.26], [1.05, 3.28, 15.38], [3.04, 1.63, 16.56], [1.01, 4.96, 17.67], [3.04, 3.28, 18.87], [1.01, 1.67, 20.07], [3.04, 0.01, 21.22], [1.01, 3.32, 22.37], [3.04, 1.64, 23.6], [3.04, 6.6, 2.35], [1.01, 8.28, 3.58], [3.03, 4.96, 4.74], [1.01, 6.62, 5.88], [3.04, 8.24, 7.08], [1.01, 9.91, 8.24], [3.04, 6.58, 9.4], [1.0, 8.25, 10.62], [3.05, 4.99, 11.69], [1.05, 6.6, 12.97], [3.04, 4.99, 14.26], [1.0, 8.25, 15.33], [3.04, 6.59, 16.56], [1.01, 9.91, 17.72], [3.04, 8.24, 18.87], [1.01, 6.63, 20.07], [3.03, 4.97, 21.22], [1.01, 8.28, 22.37], [3.04, 6.6, 23.6], [7.09, 6.61, 2.35], [5.06, 8.28, 3.58], [7.09, 4.96, 4.74], [5.06, 6.62, 5.88], [7.09, 8.25, 7.1], [5.06, 9.91, 8.28], [7.09, 6.63, 9.42], [5.03, 8.23, 10.57], [7.09, 5.03, 11.73], [5.08, 6.6, 12.97], [7.09, 5.04, 14.22], [5.02, 8.24, 15.38], [7.09, 6.64, 16.53], [5.07, 9.91, 17.67], [7.09, 8.25, 18.86], [5.06, 6.63, 20.07], [7.09, 4.97, 21.21], [5.06, 8.28, 22.37], [7.09, 6.61, 23.6], [-1.01, 5.22, 13.02]], "top_of_the_easiest_route_A": [[-1.01, 5.8, 0.0], [-3.04, 7.44, 1.31], [-3.04, 7.44, 24.64], [3.04, 0.83, 0.0], [1.01, 2.48, 1.31], [1.01, 2.48, 24.64], [3.04, 5.8, 0.0], [1.01, 7.44, 1.31], [1.01, 7.44, 24.64], [7.09, 5.8, 0.0], [5.06, 7.44, 1.31], [5.06, 7.44, 24.64], [-1.01, 8.28, 0.0], [-3.04, 9.89, 1.26], [-3.04, 9.89, 24.69], [3.04, 3.32, 0.0], [1.01, 4.93, 1.26], [1.01, 4.93, 24.69], [3.04, 8.28, 0.0], [1.01, 9.89, 1.26], [1.01, 9.89, 24.69], [7.09, 8.28, 0.0], [5.06, 9.89, 1.26], [5.06, 9.89, 24.69], [-1.01, 9.09, 2.38], [-3.04, 5.78, 3.56], [-1.01, 7.42, 4.72], [-3.04, 9.07, 5.91], [-1.01, 5.75, 7.06], [-3.04, 7.39, 8.24], [-1.01, 9.04, 9.4], [-3.06, 5.77, 10.64], [-1.03, 7.39, 11.7], [-3.03, 9.03, 12.98], [-0.87, 7.76, 14.33], [-3.09, 5.84, 15.49], [-1.0, 9.21, 16.56], [-3.04, 7.51, 17.73], [-1.01, 5.84, 18.89], [-3.04, 9.14, 20.05], [-1.01, 7.48, 21.23], [-3.04, 5.8, 22.4], [-1.01, 9.11, 23.57], [3.04, 4.13, 2.38], [1.01, 0.81, 3.56], [3.04, 2.47, 4.72], [1.02, 4.11, 5.9], [3.04, 0.78, 7.07], [1.01, 2.44, 8.26], [3.02, 4.08, 9.41], [0.99, 0.79, 10.59], [3.02, 2.43, 11.66], [1.15, 4.1, 13.04], [3.06, 2.5, 14.32], [1.0, 0.88, 15.39], [3.06, 4.18, 16.56], [1.0, 2.54, 17.74], [3.04, 0.87, 18.92], [1.01, 4.19, 20.04], [3.04, 2.51, 21.24], [1.01, 0.85, 22.4], [3.04, 4.14, 23.57], [3.04, 9.09, 2.38], [1.01, 5.77, 3.56], [3.04, 7.42, 4.72], [1.01, 9.07, 5.91], [3.04, 5.74, 7.06], [1.01, 7.4, 8.24], [3.03, 9.04, 9.4], [1.08, 5.77, 10.55], [3.04, 7.38, 11.66], [1.06, 9.11, 12.98], [3.03, 7.46, 14.3], [0.96, 5.82, 15.32], [3.05, 9.14, 16.59], [1.01, 7.5, 17.73], [3.03, 5.82, 18.9], [1.01, 9.14, 20.06], [3.04, 7.47, 21.24], [1.01, 5.81, 22.4], [3.04, 9.1, 23.58], [7.09, 9.09, 2.38], [5.06, 5.77, 3.56], [7.09, 7.42, 4.71], [5.06, 9.07, 5.91], [7.09, 5.74, 7.06], [5.07, 7.39, 8.23], [7.09, 9.02, 9.33], [5.07, 5.74, 10.59], [7.07, 7.22, 11.7], [4.88, 9.03, 12.96], [7.09, 7.64, 14.28], [5.07, 5.84, 15.38], [7.08, 9.2, 16.53], [5.06, 7.5, 17.72], [7.09, 5.85, 18.89], [5.07, 9.14, 20.06], [7.08, 7.48, 21.23], [5.06, 5.8, 22.4], [7.09, 9.11, 23.57], [-1.01, 6.6, 2.35], [-3.04, 8.27, 3.58], [-1.02, 4.94, 4.73], [-3.04, 6.6, 5.88], [-1.02, 8.22, 7.08], [-3.04, 9.86, 8.25], [-1.02, 6.55, 9.41], [-3.05, 8.24, 10.58], [-1.89, 5.96, 13.5], [-3.0, 8.31, 15.33], [-1.01, 6.71, 16.55], [-3.04, 9.99, 17.73], [-1.01, 8.33, 18.88], [-3.03, 6.66, 20.08], [-1.01, 5.0, 21.22], [-3.04, 8.3, 22.37], [-1.01, 6.62, 23.6], [3.04, 1.64, 2.35], [1.02, 3.31, 3.58], [3.04, -0.01, 4.74], [1.01, 1.64, 5.88], [3.04, 3.25, 7.1], [1.01, 4.92, 8.23], [3.04, 1.59, 9.4], [0.95, 3.3, 10.67], [2.99, -0.02, 11.65], [1.05, 1.66, 13.01], [3.02, 0.07, 14.28], [1.04, 3.35, 15.4], [3.0, 1.7, 16.59], [1.0, 5.03, 17.68], [3.04, 3.34, 18.88], [1.01, 1.71, 20.08], [3.04, 0.04, 21.24], [1.01, 3.34, 22.37], [3.04, 1.65, 23.6], [3.04, 6.6, 2.35], [1.01, 8.27, 3.58], [3.04, 4.95, 4.73], [1.01, 6.6, 5.88], [3.04, 8.22, 7.08], [1.01, 9.87, 8.24], [3.06, 6.56, 9.38], [1.0, 8.22, 10.64], [3.07, 4.93, 11.71], [1.01, 6.59, 12.96], [3.06, 5.01, 14.26], [1.09, 8.32, 15.41], [3.03, 6.64, 16.57], [1.02, 9.98, 17.74], [3.04, 8.29, 18.9], [1.01, 6.67, 20.08], [3.03, 5.0, 21.22], [1.01, 8.3, 22.38], [3.04, 6.61, 23.6], [7.09, 6.6, 2.35], [5.06, 8.27, 3.58], [7.09, 4.94, 4.73], [5.06, 6.6, 5.88], [7.09, 8.2, 7.04], [5.06, 9.87, 8.26], [7.08, 6.54, 9.38], [5.08, 8.23, 10.6], [7.08, 4.84, 11.72], [5.05, 6.59, 12.98], [7.09, 5.19, 14.19], [5.05, 8.34, 15.35], [7.07, 6.72, 16.53], [5.07, 9.97, 17.76], [7.08, 8.31, 18.87], [5.06, 6.66, 20.08], [7.08, 5.0, 21.22], [5.06, 8.3, 22.38], [7.09, 6.62, 23.6], [-0.94, 4.78, 11.76]]}, "notes_on_the_results": {"doubts": ["For Zn in place of Ni, with one Ni vacancy, at the boundary: in this narrow cell it can travel through its periodic image, by a closed row of displaced atoms or by leaving a part of itself behind, which is no lone defect's route. Such forms, and the hops whose proposed paths do so, were set aside. ", "For Zn in place of Ni, with one Ni vacancy, at the boundary: at its highest point along [11-1] the two sides have sheared by 0.8 Å, which one defect couldn't do to a wide boundary, so that barrier may depend on the cell's width.", "For Zn in place of Ni, with one Ni vacancy, at the boundary: its route along [1-10] passes a form with an atom on another element's site, and such routes weren't sought systematically.", "For Zn in place of Ni, with one Ni vacancy, at the boundary: its route along [11-1] passes a form with an atom on another element's site, and such routes weren't sought systematically."]}, "run_times": ["search for forms and paths on the learned potential PET-MAD, 3 runs (175 atoms): 29 to 4,177 s each on 16 vCPUs (AMD EPYC, AMD EPYC 9755).", "r²SCAN relaxations of forms, paths and saddles in the DFT code, 17 runs (175 atoms): 13 to 162 s each on one H100.", "force constants on the learned potential PET-MAD, from which DFT's optimiser starts, 15 runs (175 atoms): 42 to 348 s each on 8 vCPUs (AMD EPYC, AMD EPYC 9755, Intel Xeon).", "search for forms and paths on the learned potential PET-MAD, 13 runs (127 to 175 atoms): 2 to 218 s each on 8 vCPUs (AMD EPYC, AMD EPYC 9755, Intel Xeon).", "r²SCAN single point, with a search for lower electronic states, in the DFT code, 15 runs (127 to 175 atoms): 33 to 54 s each on one H100.", "PBEsol stresses of the perfect crystal, for its lattice, in the DFT code (2 atoms): 5 s on 16 vCPUs (AMD EPYC).", "PBEsol single point, with a search for lower electronic states, in the DFT code, 8 runs (127 to 175 atoms): 17 to 32 s each on one H100.", "RPBE stresses of the perfect crystal, for its lattice, in the DFT code (2 atoms): 7 s on 16 vCPUs (AMD EPYC).", "RPBE single point, with a search for lower electronic states, in the DFT code, 9 runs (127 to 175 atoms): 18 to 23 s each on one H100.", "r²SCAN single point, with a search for lower electronic states, in the DFT code, 2 runs (128 to 176 atoms): 32 to 45 s each on one H200.", "PBEsol single point, with a search for lower electronic states, in the DFT code, 2 runs (128 to 176 atoms): 20 to 24 s each on one H200.", "RPBE single point, with a search for lower electronic states, in the DFT code (176 atoms): 21 s on one H200.", "r²SCAN relaxations of forms, paths and saddles in the DFT code, 5 runs (127 atoms): 229 to 624 s each on 8 vCPUs (AMD EPYC 9755)."]}